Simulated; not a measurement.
{"reaction": "Ta(CH3)4Cl + Al(CH3)3 → Ta(CH3)5 + Al(CH3)2Cl", "what": "Exchange of ligands in the gas: Cl on Ta changes places with CH3 on the Al of Al(CH3)3.", "about": "One reaction of two uncharged molecules in the gas. The first is a precursor for atomic layer or chemical vapour deposition, a fragment of one or the product of its earlier exchanges, and the other a co-reactant, etchant, by-product or radical that it may meet. Such reactions run where doses overlap, and are only analogues of those on a surface. The reaction was listed by rule, so the same pair may react faster in another way, and its molecules may never have been made. Each is taken as a monomer, though some, such as BH3 and many of Al's, dimerise. Formulas show which atoms are joined, and no multiple bonds.", "method": {"program": "PySCF 2.15.1, in Gaussian basis sets with density fitting. Elements beyond Kr have scalar-relativistic core potentials, and lighter ones no relativity.", "search": "The learned potential OrbMol-v2 searched each molecule's shapes, conformers and spins. It sought the path from random guesses with the bonds half made, and by drawing the free molecules together, and followed each saddle down on both sides. Isomers of one complex are taken to interconvert freely.", "structures": "The lowest few forms of each molecule and the lowest path's saddles were relaxed in ωB97X-D3(BJ), in def2-TZVP with def2-SVP on C and H. So were that path's intermediates, and the reactants' complex and the deepest one where the potential binds them by over 34 kJ/mol, in one whole spin. That functional also gave the harmonic vibrations (by finite differences), the dipoles, the Mayer bond orders and the Hirshfeld charges, whose free atoms are spherical, spin-restricted Hartree–Fock ones.", "energies": "Single points on those structures in def2-TZVPD, with no counterpoise correction. ωB97M-V is the main method, and each molecule has the spin that is lowest in it. Open shells are unrestricted, and so is a singlet saddle, pair's complex or molecule with a partly filled d shell, where ωB97X-D3(BJ) finds that lower. Those states were tested for stability only in that functional, from which the others start. The d⁰ molecules of Cr, Ru and Os were tested too, unless a doubt says otherwise, but are taken as open shells only where all four functionals prefer that by 8 kJ/mol or more, since exact exchange favours it. Other singlet molecules are restricted and untested. r²SCAN has no exact exchange, and usually puts barriers too low. Spin–orbit coupling is left out, but for the levels of free O, OH and halogen atoms, which are from separate first-order PBE0 runs in our DFT code.", "CCSD(T)": "On restricted Hartree–Fock orbitals with a frozen core, in def2-TZVPP, plus MP2's change on going to def2-QZVPP. It isn't extrapolated to a complete basis. Transition metals' outer s and p shells, and the d shells of Ga to Br and In to I, are correlated in these valence bases with no counterpoise correction, which overbinds their saddles and complexes (by up to 26 kJ/mol, or 39%, in a few tests in MP2).", "thermal_terms": "Ideal gases at 1 bar, of rigid rotors with unscaled harmonic vibrations, each in one conformer. The entropy of modes under about 100 cm⁻¹ is damped by Grimme's formula. All the methods share these terms.", "rates": "Transition-state theory from the free reactants over each saddle, with Eckart's tunnelling. That is in series with their meeting, as hard spheres 5 Å across, and with the products' parting, by detailed balance with such a meeting (or for a single product, with its falling apart at kT/h). They're forward rates, in the limit of high pressure, with any complex in a steady state. An error of 10 kJ/mol changes one eightfold at 300 °C. The shared entropies' error can be tenfold too, and isn't in the spread."}, "known_errors": ["Against measurements on small molecules, ωB97M-V missed three of our five marks. Its reaction enthalpies are off by 7 kJ/mol on average (8%) in 27 cases with no transition metal, which passed, and by 20 (24%) in 14 with one, which missed. Its 16 rates of abstraction are off threefold on average, which passed. Its 12 other rates are off twentyfold, and their changes between like cases by 106%, which missed. The worst are its only two of transition metals: Ti(NMe2)4 with NH3 is ten million times too slow, for no known reason, and Fe(CO)4 with H2, which changes spin, 20,000 times too fast. Its 20 activation energies are off by 7 kJ/mol (42%), which missed. In that order CCSD(T), which lacks that Ti case, is off by 6%, 16%, elevenfold, eightfold and 21%. Four more cases have no calculated rate. Nearly all the rates are of silanes and germanes, and none is of Mo, W, Ru, Rh or Ir, nor of an exchange between centres, a silylation, an addition to an oxo or a transfer of O.", "In 47 random cases with a rate, most of them small, a separate search from other random starts gave one over ten times higher in 1 (2%), by 300,000 times, and over ten times lower in 2.", "DFT refines only the potential's lowest saddle for a stage, unless that fails. "], "molecules": {"Ta(CH3)4Cl": {"spin": "singlet", "reacting_bonds": ["Ta–Cl 2.36 Å, order 1.06"], "charges_e": ["Ta +0.72"], "dipole_D": 1.92, "symmetry_number": 1}, "Al(CH3)3": {"spin": "singlet", "reacting_bonds": ["Al–C 1.96 Å, order 1.05"], "dipole_D": 0.01, "symmetry_number": 6}, "Ta(CH3)5": {"spin": "singlet", "reacting_bonds": ["Ta–C 2.17 Å, order 1.06"], "charges_e": ["Ta +0.73"], "dipole_D": 1.46, "symmetry_number": 4}, "Al(CH3)2Cl": {"spin": "singlet", "reacting_bonds": ["Al–Cl 2.11 Å, order 1.14"], "charges_e": ["Al +0.58"], "dipole_D": 2.18, "symmetry_number": 2}}, "reaction_enthalpy_at_298_K_kJ_mol": {"ωB97M-V": 15.5, "PW6B95-D3(BJ)": 15.5, "PBE0-D3(BJ)": 14.4, "r²SCAN-D4": 14.8, "CCSD(T)": 14.2, "range": "1.3 kJ/mol, 9% of their mean size", "signs": "agree"}, "of_which_zero_point_kJ_mol": 0.9, "reaction_entropy_at_298_K_J_mol_K": -1.8, "ωB97M-V_reaction_free_energy_at_1_bar_kJ_mol": {"100 °C": 15.7, "200 °C": 15.0, "300 °C": 14.3, "400 °C": 13.5}, "paths": [{"whole_spin": "singlet", "tries": 64, "path": "The lowest found. A lower one may exist.", "stages": [{"no_barrier": "On the potential the free reactants can fall together into the products' complex with no barrier. ωB97X-D3(BJ) single points at 20 places on that approach, from +4 to -77 kJ/mol over those molecules in their lowest spins, show none over 4 kJ/mol, though one between two of them wouldn't show, and that functional and basis tend to bind more than ωB97M-V does."}], "lowest_complexes_found": [{"what": "a partly reacted form", "enthalpy_over_the_free_reactants_at_298_K_kJ_mol": {"ωB97M-V": -45.9, "PW6B95-D3(BJ)": -49.3, "PBE0-D3(BJ)": -44.9, "r²SCAN-D4": -41.0, "range": "8.3 kJ/mol, 18% of their mean size", "signs": "agree"}, "entropy_at_298_K_J_mol_K": -215.8, "parting": ["Ta–Cl 2.55 Å, order 0.57", "Al–C 2.08 Å, order 0.65"], "forming": ["Ta–C 2.49 Å, order 0.50", "Al–Cl 2.27 Å, order 0.60"], "charge_on_the_first_reactants_atoms_e": 0.07}]}], "rates": {"no_saddle": "The methods enter only by the reaction's free energy, so their agreement says nothing of the rate's error.", "°C": [100, 200, 300, 400], "log10_rate_constant_cm3_per_molecule_and_s": {"ωB97M-V": [-11.8, -11.2, -10.8, -10.5], "PW6B95-D3(BJ)": [-11.8, -11.2, -10.8, -10.5], "PBE0-D3(BJ)": [-11.6, -11.1, -10.7, -10.4], "r²SCAN-D4": [-11.7, -11.1, -10.7, -10.5], "CCSD(T)": [-11.6, -11.0, -10.7, -10.4], "range": [0.2, 0.2, 0.1, 0.1]}, "ωB97M-V_log10_chance_per_collision": [-2.2, -1.7, -1.4, -1.1], "ωB97M-V_limited_at_300_°C_by": "the products' parting, so this is only a ceiling, and the need to line up can make the real rate far lower"}, "run_times": ["search over shapes, conformers and spins, with the learned potential OrbMol-v2, 4 runs (10 to 21 atoms): 26 to 63 s each on 4 vCPUs (AMD EPYC).", "ωB97X-D3(BJ) relaxations and vibrations, and single points in four functionals, in PySCF, 2 runs (18 to 21 atoms): 584 to 771 s each on 8 vCPUs (AMD EPYC).", "ωB97X-D3(BJ) relaxations and vibrations, and single points in four functionals, in PySCF, 2 runs (10 to 13 atoms): 141 to 320 s each on 4 vCPUs (AMD EPYC).", "search for a reaction's path, with the learned potential OrbMol-v2 (31 atoms): 1,049 s on 16 vCPUs (AMD EPYC).", "ωB97X-D3(BJ) single points along a path, in PySCF (31 atoms): 507 s on 16 vCPUs (AMD EPYC).", "ωB97X-D3(BJ) relaxation of a complex, its vibrations, and single points in four functionals, in PySCF (31 atoms): 4,413 s on 16 vCPUs (AMD EPYC).", "CCSD(T) in a triple-zeta basis, and MP2 in that and a quadruple-zeta one, in PySCF (18 atoms): 2,166 s on 16 vCPUs (AMD EPYC).", "CCSD(T) in a triple-zeta basis, and MP2 in that and a quadruple-zeta one, in PySCF, 2 runs (10 to 13 atoms): 167 to 398 s each on 8 vCPUs (AMD EPYC).", "CCSD(T) in a triple-zeta basis, and MP2 in that and a quadruple-zeta one, in PySCF (21 atoms): 2,909 s on 32 vCPUs (AMD EPYC)."]}